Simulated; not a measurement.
{"material": "R-3m Sb(0001) on F-43m ZnS(110)", "family": "metals on semiconductors and insulators", "design": {"substrate": "ZnS", "film": "Sb", "fit": 1}, "method": "One abrupt interface between two stoichiometric slabs in vacuum, at 0 K, with the film strained to the substrate. Indices are on the axes of each space group's standard setting. Each crystal was relaxed beforehand in r²SCAN+rVV10 in VASP. The learned potential PET-MAD ranked its faces and endings, and with D3 chose the arrangement, and but for magnetic metals and some other magnets set the film's thinning and inner displacements and each slab's far face, which DFT holds as they are. r²SCAN+rVV10 in our DFT code (PAW, 480 eV, dipole correction) relaxed up to 6 Å on each side of the interface, and the same atoms of each slab alone, for up to three pairs of endings. The values are those of the pair with the highest work of separation less the cost of its two cuts, which is the potential's less what the bare slabs gain in DFT. Band edges are those of the unstrained bulk crystals in HSE06, plus any spin–orbit shift from r²SCAN in VASP, lined up by the atoms' potentials in each slab's middle, and followed to the interface along any field there.", "check_against_measurements": {"summary": "The barriers were compared with published measurements on 249 pairs, whatever face was measured and with a pair's two barriers related by its measured gap, and were 0.45 eV off for electrons and 0.53 for holes (root mean square), with the largest misses on wide gaps. Their differences between two substrates under one metal beat predicting none, though for electrons only narrowly without the gaps of over 5 eV, but those between two metals on one substrate didn't: they were 0.44 eV off against 0.38, though 70% of those measured at 0.2 eV or more had the right sign. The works were compared with those of 62 pairs, mostly from liquid drops on ceramics or glass and then raised by 28% (the median by which the solid metals' calculated surface energies exceed their liquids' measured surface tensions), and were 0.76 J/m² too high on average, most of all on nitrides, SiC and diamond, and their differences were worse than predicting none (1.04 against 0.54 J/m²). The dipole is unchecked. Where two metals' barriers were calculated to differ by 0.65 eV or more, the measured difference was typically a third of that, so a ranking of metals is the calculation's, and may not hold in real contacts. The 25 electron barriers that were calculated at 0.6 eV or less, with 1.5 eV or more for holes, were 0.5 eV too low on average. About a fifth of the library was added after this comparison: most of its magnets, ordered alloys and semimetals, every crystal of over 24 atoms, and those with Pr, Nd or a noble gas. Eleven electron barriers with those metals, seven of them Cr's, were then 0.77 eV off, or 0.43 without Cr on BN, which was 2.2 eV too low. Three more were stopped unfinished.", "properties": {"electron barrier": {"bar": "missed, with an error in a change of substrate of 0.63 eV, against a bar of 0.40 and 1.31 for predicting no change", "least_change_taken_as_resolved": "0.65 eV"}, "hole barrier": {"bar": "missed, with an error in a change of substrate of 0.80 eV, against a bar of 0.40 and 1.71 for predicting no change", "least_change_taken_as_resolved": "0.8 eV"}}, "failed": {"a barrier's change between two metals on one substrate": "an error of 0.44 eV, against a bar of 0.40 and 0.38 for predicting no change", "work of separation": "an error in a change of 1.04 J/m², against a bar of 0.45 and 0.54 for predicting no change"}}, "known_limit": "Against measurements of liquid metals on crystals with a gap, this method's works of separation did worse than predicting no change. They are those of ideal, clean faces, and can be many times the measured ones, above all on diamond, SiC and nitrides. Our DFT code often warns that a k-mesh, which is shifted off Γ, lacks the crystal's symmetry. For 107 bulk crystals with that warning, the HSE06 gaps were within 0.1 eV of VASP's. Its effect on the slabs is untested.", "warnings": ["Nothing tests how far the two crystals would react in time, or whether this interface could be grown. Other faces, endings or oxygen contents can give very different values."], "caution": "Some of these results are doubtful; see the notes after them.", "substrate": {"formula": "ZnS", "space_group": "F-43m", "lattice_lengths_A": [5.37, 5.37, 5.37], "face": "(110)", "cells_in_the_ending": 1, "outer_planes_before_relaxing": "ZnS, ZnS at 1.9 Å", "on_the_relaxed_bare_face": "each element's outermost atom lies at a depth of 0.0 Å for S and 0.6 Å for Zn", "hse06_gap_eV": 3.4, "r2scan_rvv10_gap_without_spin_orbit_coupling_eV": 2.7, "spin_orbit_coupling_included": true, "bare_ionisation_energy_eV": 6.79, "bare_electron_affinity_eV": 3.39}, "film": {"formula": "Sb", "space_group": "R-3m", "lattice_lengths_A": [4.33, 4.33, 11.337], "face": "(0001)", "cells_in_the_ending": 1, "outer_planes_before_relaxing": "Sb, Sb at 1.5 Å", "note": "The lattice lengths are the unstrained crystal's, and the bare levels the strained film's.", "bare_work_function_eV": 4.31}, "fit": "5 cells of Sb(0001) on 4 of ZnS(110), with [10-10] along [1-10], in 81.6 Å² and 120 atoms; the film is strained by +1.3% and −0.8% in the plane and −0.4% along its normal", "values": {"electron_barrier_eV": 1.47, "hole_barrier_eV": 1.93, "work_of_separation_J_per_m2": 0.32, "shortest_distance_across_A": 2.9, "interface_dipole_eV": -0.55}, "standard_errors": {}, "definitions": {"electron_barrier_eV": "The substrate's conduction edge less the Fermi level.", "hole_barrier_eV": "The Fermi level less the substrate's valence edge.", "work_of_separation_J_per_m2": "The energy to part the interface into two relaxed slabs, with the film still strained.", "shortest_distance_across_A": "The shortest distance between an atom of the substrate and one of the film.", "interface_dipole_eV": "How far joining raises the film's levels against the substrate's, from where a common vacuum level puts them."}, "search": ["the learned potential PET-MAD, with D3's dispersion, relaxed 32 placings, and has a work of separation of 0.38 J/m² for this one", "ZnS ends, before relaxing and in one cell of its face, in ZnS, ZnS at 1.9 Å", "Sb ends, before relaxing and in one cell of its face, in Sb, Sb at 1.5 Å"], "other_endings": [], "bonding": "shortest distance across 2.90 Å (Sb–Zn, the film's atom first); contacts within 1.17 times their covalent radii and 0.7 Å of both atoms' shortest: Sb–Zn 1.2 per nm² at 2.90 Å", "structure": {"cell_A": [[-7.595, 0.0, 0.0], [-3.798, -10.741, 0.0], [0.0, 0.0, 46.08]], "symbols": "Zn S Zn S Zn S Zn S Zn S Zn S Zn S Zn S Zn S Zn S Zn S Zn S Zn S Zn S Zn S Zn S Zn S Zn S Zn S Zn S Zn S Zn S Zn S Zn S Zn S Zn S Zn S Zn S Zn S Zn S Zn S Zn S Zn S Zn S Zn S Zn S Zn S Zn S Zn S Zn S Sb Sb Sb Sb Sb Sb Sb Sb Sb Sb Sb Sb Sb Sb Sb Sb Sb Sb Sb Sb Sb Sb Sb Sb Sb Sb Sb Sb Sb Sb Sb Sb Sb Sb Sb Sb Sb Sb Sb Sb", "substrate_atoms": 80, "positions_from_the_learned_potential_A": [[-5.7, -2.3, 7.24], [-3.8, -1.25, 6.68], [-7.59, -5.37, 8.62], [-5.7, -4.03, 8.72], [-5.7, -2.67, 10.63], [-7.59, -1.32, 10.58], [-3.8, -0.0, 12.5], [-5.7, -4.03, 12.5], [-5.7, -2.69, 14.4], [-3.8, -1.34, 14.4], [-7.6, -5.37, 16.3], [-5.7, -4.03, 16.3], [-5.7, -2.69, 18.19], [-7.6, -1.34, 18.19], [-7.59, -5.38, 20.08], [-5.7, -4.02, 20.1], [-5.69, -2.71, 22.03], [-7.6, -1.36, 22.02], [-7.6, -5.07, 23.61], [-5.66, -3.96, 23.96], [-1.9, -2.3, 7.24], [-7.6, -1.25, 6.68], [-3.8, -5.37, 8.62], [-1.9, -4.03, 8.72], [-1.9, -2.67, 10.63], [-3.8, -1.32, 10.58], [-0.0, -0.0, 12.5], [-1.9, -4.03, 12.5], [-1.9, -2.69, 14.4], [-7.6, -1.34, 14.4], [-3.8, -5.37, 16.3], [-1.9, -4.03, 16.3], [-1.9, -2.69, 18.19], [-3.8, -1.34, 18.19], [-3.8, -5.36, 20.08], [-1.9, -4.03, 20.09], [-1.91, -2.7, 22.01], [-3.8, -1.35, 21.95], [-3.79, -5.24, 23.73], [-1.94, -3.94, 23.94], [-5.7, -7.67, 7.24], [-3.8, -6.62, 6.68], [-3.8, -0.0, 8.62], [-5.7, -9.4, 8.72], [-5.7, -8.05, 10.63], [-7.59, -6.69, 10.58], [-3.8, -5.37, 12.5], [-5.7, -9.4, 12.5], [-5.7, -8.06, 14.4], [-3.8, -6.71, 14.4], [-3.8, 0.0, 16.3], [-5.7, -9.4, 16.3], [-5.7, -8.06, 18.19], [-7.6, -6.71, 18.19], [-7.6, -10.73, 20.06], [-5.69, -9.39, 20.1], [-5.69, -8.06, 22.02], [-7.6, -6.71, 22.01], [-7.59, -10.4, 23.44], [-5.69, -9.31, 23.96], [-9.5, -7.67, 7.24], [-7.6, -6.62, 6.68], [-7.59, -0.0, 8.62], [-9.49, -9.4, 8.72], [-9.49, -8.05, 10.63], [-3.8, -6.69, 10.58], [-7.6, -5.37, 12.5], [-9.49, -9.4, 12.5], [-9.49, -8.06, 14.4], [-7.6, -6.71, 14.4], [0.0, 0.0, 16.3], [-9.49, -9.4, 16.3], [-9.49, -8.06, 18.19], [-3.8, -6.71, 18.19], [-7.6, -0.02, 20.1], [-9.5, -9.4, 20.09], [-9.51, -8.06, 22.0], [-3.8, -6.72, 21.98], [-3.8, -10.58, 23.75], [-9.5, -9.32, 23.92], [-6.31, -6.78, 39.4], [-7.59, -8.92, 37.9], [-8.88, -6.78, 35.59], [-10.16, -8.92, 34.1], [-7.63, -8.92, 31.85], [-8.91, -6.77, 30.37], [-6.32, -6.79, 28.11], [-7.66, -8.88, 26.6], [-10.1, -8.92, 39.4], [-7.59, -0.33, 37.9], [-5.09, -8.93, 35.59], [-2.57, -0.33, 34.1], [-7.63, -0.33, 31.85], [-5.11, -8.93, 30.36], [-10.22, -8.9, 27.99], [-7.68, -0.38, 26.57], [-6.31, -2.48, 39.4], [-7.59, -4.63, 37.9], [-1.29, -2.48, 35.59], [-2.57, -4.63, 34.1], [-7.63, -4.63, 31.85], [-1.32, -2.47, 30.36], [-6.37, -2.51, 28.02], [-7.69, -4.73, 26.64], [-2.51, -0.33, 39.4], [-3.79, -2.48, 37.9], [-5.09, -0.33, 35.59], [-6.36, -2.48, 34.1], [-3.83, -2.48, 31.85], [-5.12, -0.32, 30.36], [-2.6, -0.34, 28.06], [-3.88, -2.45, 26.5], [-2.51, -4.63, 39.4], [-3.79, -6.77, 37.9], [-5.09, -4.63, 35.59], [-6.36, -6.77, 34.1], [-3.83, -6.77, 31.85], [-5.11, -4.63, 30.36], [-2.64, -4.62, 28.04], [-3.89, -6.72, 26.48]], "relaxed_positions_A": [[-5.7, -2.3, 7.24], [-3.8, -1.25, 6.68], [-7.59, -5.37, 8.62], [-5.7, -4.03, 8.72], [-5.7, -2.67, 10.63], [-7.59, -1.32, 10.58], [-3.8, 0.0, 12.5], [-5.7, -4.03, 12.5], [-5.7, -2.69, 14.4], [-3.8, -1.34, 14.4], [-7.6, -5.37, 16.3], [-5.7, -4.03, 16.3], [-5.7, -2.69, 18.19], [-7.6, -1.34, 18.19], [-7.59, -5.37, 20.09], [-5.7, -4.02, 20.1], [-5.69, -2.71, 22.03], [-7.6, -1.36, 22.01], [-7.61, -5.06, 23.6], [-5.67, -3.96, 23.96], [-1.9, -2.3, 7.24], [-7.6, -1.25, 6.68], [-3.8, -5.37, 8.62], [-1.9, -4.03, 8.72], [-1.9, -2.67, 10.63], [-3.8, -1.32, 10.58], [0.0, 0.0, 12.5], [-1.9, -4.03, 12.5], [-1.9, -2.69, 14.4], [-7.6, -1.34, 14.4], [-3.8, -5.37, 16.3], [-1.9, -4.03, 16.3], [-1.9, -2.69, 18.19], [-3.8, -1.34, 18.19], [-3.8, -5.36, 20.08], [-1.9, -4.03, 20.09], [-1.91, -2.7, 22.01], [-3.8, -1.35, 21.94], [-3.8, -5.22, 23.69], [-1.94, -3.93, 23.94], [-5.7, -7.67, 7.24], [-3.8, -6.62, 6.68], [-3.8, -0.0, 8.62], [-5.7, -9.4, 8.72], [-5.7, -8.05, 10.63], [-7.59, -6.69, 10.58], [-3.8, -5.37, 12.5], [-5.7, -9.4, 12.5], [-5.7, -8.06, 14.4], [-3.8, -6.71, 14.4], [-3.8, 0.0, 16.3], [-5.7, -9.4, 16.3], [-5.7, -8.06, 18.19], [-7.6, -6.71, 18.19], [-7.6, -10.72, 20.06], [-5.69, -9.39, 20.1], [-5.69, -8.06, 22.02], [-7.6, -6.71, 22.0], [-7.59, -10.41, 23.45], [-5.69, -9.31, 23.96], [-9.5, -7.67, 7.24], [-7.6, -6.62, 6.68], [-7.59, -0.0, 8.62], [-9.49, -9.4, 8.72], [-9.49, -8.05, 10.63], [-3.8, -6.69, 10.58], [-7.6, -5.37, 12.5], [-9.49, -9.4, 12.5], [-9.49, -8.06, 14.4], [-7.6, -6.71, 14.4], [0.0, 0.0, 16.3], [-9.49, -9.4, 16.3], [-9.49, -8.06, 18.19], [-3.8, -6.71, 18.19], [-7.6, -0.01, 20.11], [-9.5, -9.39, 20.09], [-9.5, -8.06, 22.01], [-3.8, -6.72, 21.97], [-3.81, -10.58, 23.74], [-9.51, -9.33, 23.92], [-6.32, -6.76, 39.43], [-7.6, -8.91, 37.94], [-8.9, -6.76, 35.62], [-10.17, -8.91, 34.13], [-7.64, -8.91, 31.88], [-8.91, -6.76, 30.38], [-6.32, -6.78, 28.17], [-7.64, -8.87, 26.63], [-10.12, -8.91, 39.43], [-7.6, -0.32, 37.94], [-5.1, -8.91, 35.62], [-2.58, -0.32, 34.13], [-7.64, -0.32, 31.88], [-5.11, -8.92, 30.37], [-10.21, -8.9, 28.02], [-7.67, -0.39, 26.59], [-6.32, -2.47, 39.43], [-7.6, -4.61, 37.94], [-1.3, -2.47, 35.62], [-2.58, -4.61, 34.13], [-7.64, -4.61, 31.88], [-1.31, -2.46, 30.37], [-6.36, -2.51, 28.07], [-7.67, -4.73, 26.67], [-2.52, -0.32, 39.43], [-3.8, -2.46, 37.94], [-5.1, -0.32, 35.62], [-6.38, -2.46, 34.13], [-3.85, -2.46, 31.88], [-5.12, -0.32, 30.37], [-2.6, -0.33, 28.11], [-3.86, -2.42, 26.52], [-2.52, -4.61, 39.43], [-3.8, -6.76, 37.94], [-5.1, -4.62, 35.62], [-6.38, -6.76, 34.13], [-3.85, -6.76, 31.88], [-5.11, -4.63, 30.38], [-2.64, -4.6, 28.06], [-3.88, -6.73, 26.5]], "largest_force_eV_per_A": 0.032}, "notes_on_the_results": {"warnings": ["Sb has few states at its Fermi level, which its faces, strain or doping can therefore move, and it's calculated without spin–orbit coupling."]}, "run_times": ["structure search with the learned potential PET-MAD and D3 (120 atoms): 157 s on 16 vCPUs (AMD EPYC).", "r²SCAN+rVV10 potentials and edges of a bulk crystal in our DFT code (2 atoms): 4 s on 16 vCPUs (AMD EPYC).", "HSE06 band edges of a bulk crystal in our DFT code (2 atoms): 9 s on 16 vCPUs (Intel Xeon).", "r²SCAN+rVV10 relaxation of a slab in our DFT code, 3 runs (40 to 120 atoms): 29 to 114 s each on 16 vCPUs (AMD EPYC).", "r²SCAN+rVV10 single point of a slab in our DFT code (120 atoms): 713 s on 60 vCPUs (Intel Xeon).", "r²SCAN+rVV10 single point of a slab in our DFT code, 2 runs (40 to 80 atoms): 321 to 428 s each on 16 vCPUs (AMD EPYC, Intel Xeon)."]}